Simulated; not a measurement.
{"reaction": "TiCl4 + AlH(CH3)2 → TiHCl3 + Al(CH3)2Cl", "what": "Exchange of ligands in the gas: Cl on Ti changes places with H on the Al of AlH(CH3)2.", "about": "One reaction of two uncharged molecules in the gas. The first is a precursor for atomic layer or chemical vapour deposition, a fragment of one or the product of its earlier exchanges, and the other a co-reactant, etchant, by-product or radical that it may meet. Such reactions run where doses overlap, and are only analogues of those on a surface. The reaction was listed by rule, so the same pair may react faster in another way, and its molecules may never have been made. Each is taken as a monomer, though some, such as BH3 and many of Al's, dimerise. Formulas show which atoms are joined, and no multiple bonds.", "method": {"program": "PySCF 2.15.1, in Gaussian basis sets with density fitting. Elements beyond Kr have scalar-relativistic core potentials, and lighter ones no relativity.", "search": "The learned potential OrbMol-v2 searched each molecule's shapes, conformers and spins. It sought the path from random guesses with the bonds half made, and by drawing the free molecules together, and followed each saddle down on both sides. Isomers of one complex are taken to interconvert freely.", "structures": "The lowest few forms of each molecule and the lowest path's saddles were relaxed in ωB97X-D3(BJ), in def2-TZVP with def2-SVP on C and H. So were that path's intermediates, and the reactants' complex and the deepest one where the potential binds them by over 34 kJ/mol, in one whole spin. That functional also gave the harmonic vibrations (by finite differences), the dipoles, the Mayer bond orders and the Hirshfeld charges, whose free atoms are spherical, spin-restricted Hartree–Fock ones.", "energies": "Single points on those structures in def2-TZVPD, with no counterpoise correction. ωB97M-V is the main method, and each molecule has the spin that is lowest in it. Open shells are unrestricted, and so is a singlet saddle, pair's complex or molecule with a partly filled d shell, where ωB97X-D3(BJ) finds that lower. Those states were tested for stability only in that functional, from which the others start. The d⁰ molecules of Cr, Ru and Os were tested too, unless a doubt says otherwise, but are taken as open shells only where all four functionals prefer that by 8 kJ/mol or more, since exact exchange favours it. Other singlet molecules are restricted and untested. r²SCAN has no exact exchange, and usually puts barriers too low. Spin–orbit coupling is left out, but for the levels of free O, OH and halogen atoms, which are from separate first-order PBE0 runs in our DFT code.", "CCSD(T)": "On restricted Hartree–Fock orbitals with a frozen core, in def2-TZVPP, plus MP2's change on going to def2-QZVPP. It isn't extrapolated to a complete basis. Transition metals' outer s and p shells, and the d shells of Ga to Br and In to I, are correlated in these valence bases with no counterpoise correction, which overbinds their saddles and complexes (by up to 26 kJ/mol, or 39%, in a few tests in MP2).", "thermal_terms": "Ideal gases at 1 bar, of rigid rotors with unscaled harmonic vibrations, each in one conformer. The entropy of modes under about 100 cm⁻¹ is damped by Grimme's formula. All the methods share these terms.", "rates": "Transition-state theory from the free reactants over each saddle, with Eckart's tunnelling. That is in series with their meeting, as hard spheres 5 Å across, and with the products' parting, by detailed balance with such a meeting (or for a single product, with its falling apart at kT/h). They're forward rates, in the limit of high pressure, with any complex in a steady state. An error of 10 kJ/mol changes one eightfold at 300 °C. The shared entropies' error can be tenfold too, and isn't in the spread."}, "known_errors": ["Against measurements on small molecules, ωB97M-V missed three of our five marks. Its reaction enthalpies are off by 7 kJ/mol on average (8%) in 27 cases with no transition metal, which passed, and by 20 (24%) in 14 with one, which missed. Its 16 rates of abstraction are off threefold on average, which passed. Its 12 other rates are off twentyfold, and their changes between like cases by 106%, which missed. The worst are its only two of transition metals: Ti(NMe2)4 with NH3 is ten million times too slow, for no known reason, and Fe(CO)4 with H2, which changes spin, 20,000 times too fast. Its 20 activation energies are off by 7 kJ/mol (42%), which missed. In that order CCSD(T), which lacks that Ti case, is off by 6%, 16%, elevenfold, eightfold and 21%. Four more cases have no calculated rate. Nearly all the rates are of silanes and germanes, and none is of Mo, W, Ru, Rh or Ir, nor of an exchange between centres, a silylation, an addition to an oxo or a transfer of O.", "In 47 random cases with a rate, most of them small, a separate search from other random starts gave one over ten times higher in 1 (2%), by 300,000 times, and over ten times lower in 2.", "DFT refines only the potential's lowest saddle for a stage, unless that fails. "], "molecules": {"TiCl4": {"spin": "singlet", "reacting_bonds": ["Ti–Cl 2.16 Å, order 1.20"], "dipole_D": 0.0, "symmetry_number": 12}, "AlH(CH3)2": {"spin": "singlet", "reacting_bonds": ["Al–H 1.59 Å, order 0.94"], "charges_e": ["Al +0.55"], "dipole_D": 0.75, "symmetry_number": 2}, "TiHCl3": {"spin": "singlet", "reacting_bonds": ["Ti–H 1.65 Å, order 0.97"], "dipole_D": 0.0, "symmetry_number": 3}, "Al(CH3)2Cl": {"spin": "singlet", "reacting_bonds": ["Al–Cl 2.11 Å, order 1.14"], "charges_e": ["Al +0.58"], "dipole_D": 2.18, "symmetry_number": 2}}, "reaction_enthalpy_at_298_K_kJ_mol": {"ωB97M-V": -12.2, "PW6B95-D3(BJ)": 0.9, "PBE0-D3(BJ)": 2.2, "r²SCAN-D4": 10.4, "CCSD(T)": 0.1, "range": "22.6 kJ/mol, of values near zero", "signs": "differ"}, "of_which_zero_point_kJ_mol": 0.9, "reaction_entropy_at_298_K_J_mol_K": 16.7, "ωB97M-V_reaction_free_energy_at_1_bar_kJ_mol": {"100 °C": -18.4, "200 °C": -20.1, "300 °C": -21.8, "400 °C": -23.5}, "paths": [{"whole_spin": "singlet", "tries": 64, "path": "The lowest found. A lower one may exist.", "stages": [{"no_barrier": "On the potential the free reactants can fall together into an intermediate with both the old and the new bonds with no barrier. ωB97X-D3(BJ) single points at 21 places on that approach, from +2 to -111 kJ/mol over those molecules in their lowest spins, show none over 4 kJ/mol, though one between two of them wouldn't show, and that functional and basis tend to bind more than ωB97M-V does."}, {"no_barrier": "On the potential the free products can fall together into an intermediate with both the old and the new bonds with no barrier. ωB97X-D3(BJ) single points at 22 places on that approach, from +1 to -107 kJ/mol over those molecules in their lowest spins, show none over 4 kJ/mol, though one between two of them wouldn't show, and that functional and basis tend to bind more than ωB97M-V does."}], "lowest_complexes_found": [{"what": "the products' complex", "enthalpy_over_the_free_reactants_at_298_K_kJ_mol": {"ωB97M-V": -91.9, "PW6B95-D3(BJ)": -83.6, "PBE0-D3(BJ)": -82.7, "r²SCAN-D4": -69.0, "range": "22.9 kJ/mol, 28% of their mean size", "signs": "agree"}, "entropy_at_298_K_J_mol_K": -157.7, "parting": ["Ti–Cl 2.41 Å, order 0.66", "Al–H 4.32 Å, order 0.00"], "forming": ["Ti–H 1.63 Å, order 0.96", "Al–Cl 2.29 Å, order 0.60"], "other_bonds_between_the_two": ["Cl–Al 2.30 Å, order 0.57"], "charge_on_the_first_reactants_atoms_e": -0.01}, {"what": "an intermediate with both the old and the new bonds", "enthalpy_over_the_free_reactants_at_298_K_kJ_mol": {"ωB97M-V": -80.0, "PW6B95-D3(BJ)": -87.1, "PBE0-D3(BJ)": -88.5, "r²SCAN-D4": -83.3, "range": "8.5 kJ/mol, 10% of their mean size", "signs": "agree"}, "entropy_at_298_K_J_mol_K": -157.4, "parting": ["Ti–Cl 2.37 Å, order 0.71", "Al–H 1.69 Å, order 0.41"], "forming": ["Ti–H 1.83 Å, order 0.52", "Al–Cl 2.29 Å, order 0.57"], "other_bonds_between_the_two": ["Ti–Al 3.02 Å, order 0.21"], "charge_on_the_first_reactants_atoms_e": 0.0}]}], "rates": {"no_saddle": "The methods enter only by the reaction's free energy, so their agreement says nothing of the rate's error.", "°C": [100, 200, 300, 400], "log10_rate_constant_cm3_per_molecule_and_s": {"ωB97M-V": [-9.5, -9.4, -9.4, -9.4], "PW6B95-D3(BJ)": [-9.6, -9.5, -9.5, -9.4], "PBE0-D3(BJ)": [-9.6, -9.5, -9.5, -9.4], "r²SCAN-D4": [-10.2, -9.9, -9.8, -9.6], "CCSD(T)": [-9.5, -9.5, -9.4, -9.4], "range": [0.7, 0.5, 0.4, 0.2]}, "ωB97M-V_log10_chance_per_collision": [0.0, 0.0, 0.0, 0.0], "ωB97M-V_limited_at_300_°C_by": "the reactants' meeting, so this is only a ceiling, and the need to line up can make the real rate far lower"}, "run_times": ["search over shapes, conformers and spins, with the learned potential OrbMol-v2, 4 runs (5 to 10 atoms): 15 to 32 s each on 4 vCPUs (AMD EPYC, Intel Xeon).", "ωB97X-D3(BJ) relaxations and vibrations, and single points in four functionals, in PySCF, 2 runs (5 atoms): 83 to 186 s each on 8 vCPUs (AMD EPYC).", "ωB97X-D3(BJ) relaxations and vibrations, and single points in four functionals, in PySCF, 2 runs (10 atoms): 106 to 141 s each on 4 vCPUs (AMD EPYC).", "search for a reaction's path, with the learned potential OrbMol-v2 (15 atoms): 218 s on 16 vCPUs (Intel Xeon).", "ωB97X-D3(BJ) single points along a path, in PySCF, 2 runs (15 atoms): 562 to 613 s each on 8 vCPUs (AMD EPYC).", "ωB97X-D3(BJ) relaxation of a complex, its vibrations, and single points in four functionals, in PySCF, 2 runs (15 atoms): 1,628 to 1,642 s each on 8 vCPUs (AMD EPYC).", "CCSD(T) in a triple-zeta basis, and MP2 in that and a quadruple-zeta one, in PySCF, 3 runs (5 to 10 atoms): 167 to 423 s each on 8 vCPUs (AMD EPYC, Intel Xeon).", "CCSD(T) in a triple-zeta basis, and MP2 in that and a quadruple-zeta one, in PySCF (10 atoms): 158 s on 4 vCPUs (AMD EPYC)."]}